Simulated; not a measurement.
{"title": "S dissolved in β-W, between its sites and at its vacancies", "series": ["Light impurities in β-W, at vacancies", "Light impurities in β-W, between the sites", "S in elemental metals, at vacancies", "S in elemental metals, between the sites"], "method": "Plane-wave PAW DFT in VASP 6.6.1, in a neutral periodic cell of the ideal crystal, of fixed size, with no spin–orbit coupling. The supercells have no spin, though PBEsol tested the guest's main structures for a moment. The learned potentials PET-OMat-S 1.0 and PET-MAD-S 1.6 proposed structures and shaped the optimiser's steps, and give none of the values. r²SCAN relaxed them with quicker settings: a coarse 2×2×2 k-mesh, a smearing of 0.2 eV, a cutoff of 400 eV, and softer PAW datasets, some with fewer semicore shells. Those also gave the guest's force constants, by central differences with the host held still. Its final energies are single points at 500 eV, with the recommended or harder datasets, on a 4×4×4 mesh in the coarse mesh's density (Harris's energy), extrapolated from a smearing of 0.1 eV to none. For those each structure was given any symmetry that it had within 0.1 Å, and stretched to those datasets' lattice, which was relaxed at 800 eV. r²SCAN+rVV10, PBEsol and RPBE gave single points at those structures on the coarse mesh, stretched to each one's own lattice (for r²SCAN+rVV10 only to first order, by the pressure), and take r²SCAN's correction for the mesh and its force constants. Each relaxed its own gases and elements.", "search": "Each potential relaxed the guest from starts all over the crystal and within 2.8 Å of each vacancy, and shook the lowest forms. r²SCAN screened the unlike low ones by single points, and relaxed the likeliest. A lower form can be missed, and the guest meets no other defect or guest. Twenty random cases were searched again, harder and from another seed but with the same potentials. They gave no lower interstitial, and one trap that was 0.04 eV lower. ", "definitions": "A solution energy is that of putting one guest atom in the crystal, in the lowest form found, and is positive where that costs energy. It's static unless it has the zero-point energies, of the guest and the gas alone. At a vacancy the guest may take the empty site or lie beside it, and the removed atom joins the host. A binding energy is that gained when an interstitial guest meets a vacancy that is already there. A solubility is the guests per host atom in equilibrium with 1 bar of each named gas, for an ideal gas and guests that don't meet. Above about −2 it only says how far the guest's activity must fall for the solution to be dilute, and any compound that the guest forms with the host would cap it. Values at a temperature count the guest's own harmonic vibrations and its equivalent places, but not the host's vibrations, expansion, melting or changes of phase, which can be worth a decade or two. A relaxation volume is the defect's swelling of the crystal at a fixed shape: the rise in the cell's pressure times its volume, over the bulk modulus for an even scaling of the perfect crystal. A free crystal's can differ much where the crystal is anisotropic or its atoms shift under pressure, and a small one even in sign. The strain energy is roughly what the even swelling would release, and hasn't been taken off.", "known_errors": "We found no sound measurement for this sort of guest and host, so these values are unchecked. In tests, a still finer mesh moved solution and binding energies by up to 0.07 eV (6%) in eight cases, harder datasets at 600 eV by up to 0.04 eV (1%) in six, and a self-consistent density moved five solution energies by up to 0.03 eV (1%). Seventeen metals' vacancies were within 3% of a second program's. The fine mesh's own correction can be 0.6 eV (20 to 60%), so the other methods, which borrow it, aren't wholly independent. The cell's size wasn't tested. Relaxation volumes come from the coarse mesh, and were up to 12% off for five interstitials, and probably about 20% for copper's vacancy, though one doubtful test gave 50%.", "host": {"name": "β-W", "structure": "A15 (the β phase)", "space_group": "Pm-3n (223)", "r²SCAN lattice constants, Å": [5.061, 5.061, 5.061], "r²SCAN bulk modulus, under a uniform stretch with no relaxation, GPa": 316, "supercell": "128 sites, about 14 Å or more from their images"}, "forms": {"as an interstitial": {"solution energy, eV": {"from S₂ gas": {"static": {"r²SCAN": 3.4, "r²SCAN+rVV10": 3.25, "PBEsol": 2.77, "RPBE": 3.41}, "with zero-point energies": {"r²SCAN": 3.46, "r²SCAN+rVV10": 3.32, "PBEsol": 2.84, "RPBE": 3.48}}, "from H₂S, leaving H₂": {"static": {"r²SCAN": 4.22, "r²SCAN+rVV10": 4.07, "PBEsol": 3.74, "RPBE": 4.18}, "with zero-point energies": {"r²SCAN": 4.17, "r²SCAN+rVV10": 4.02, "PBEsol": 3.69, "RPBE": 4.14}}}, "agreement": "r²SCAN, r²SCAN+rVV10, PBEsol and RPBE put the static solution energy from S₂ gas from 2.77 to 3.41 eV, a spread of 19% of r²SCAN's value.", "log₁₀ of the solubility in this form": {"under S₂": {"100 °C": {"r²SCAN": -51.9, "r²SCAN+rVV10": -49.9, "PBEsol": -43.4, "RPBE": -52.1}, "400 °C": {"r²SCAN": -31.2, "r²SCAN+rVV10": -30.1, "PBEsol": -26.5, "RPBE": -31.3}, "800 °C": {"r²SCAN": -21.5, "r²SCAN+rVV10": -20.8, "PBEsol": -18.6, "RPBE": -21.6}}, "under H₂S and H₂": {"100 °C": {"r²SCAN": -59.8, "r²SCAN+rVV10": -57.8, "PBEsol": -53.4, "RPBE": -59.5}, "400 °C": {"r²SCAN": -34.5, "r²SCAN+rVV10": -33.4, "PBEsol": -31.0, "RPBE": -34.3}, "800 °C": {"r²SCAN": -22.7, "r²SCAN+rVV10": -22.0, "PBEsol": -20.5, "RPBE": -22.6}}}, "r²SCAN's lowest form": {"form": "The guest lies 1.79 Å from the nearest site, which is one of W.", "guest's nearest atoms' distances, Å": {"W": [2.21, 2.21, 2.21, 2.23, 2.23]}, "guest's Bader charge, e": -1.26, "guest's Bader volume, Å³": 13.0, "quanta of the guest's vibrations, meV": [58, 58, 62], "relaxation volume, Å³": 16.2, "strain energy of the fixed cell, eV": 0.12, "atoms around the guest (x y z from it, Å)": "W 1.56 -1.56 0.00; W -1.56 0.00 -1.56; W 0.00 1.56 1.56; W 1.29 1.29 -1.29; W -1.29 -1.29 1.29; W 1.29 -1.29 -2.57; W 2.57 1.29 1.29; W -1.29 2.57 -1.29; W -1.29 -2.57 -1.29; W 1.29 -1.29 2.57; W -2.57 1.29 1.29"}}, "at a vacancy": {"site": "W has 2 kinds of site, and its lowest vacancy found is on the Wyckoff site 6c with or without the guest.", "lone vacancy's formation energy, eV": {"r²SCAN": 3.78, "r²SCAN+rVV10": 3.92, "PBEsol": 3.84, "RPBE": 3.53}, "solution energy, with the making of the vacancy, eV": {"from S₂ gas": {"static": {"r²SCAN": 1.55, "r²SCAN+rVV10": 1.36, "PBEsol": 0.89, "RPBE": 1.67}, "with zero-point energies": {"r²SCAN": 1.58, "r²SCAN+rVV10": 1.39, "PBEsol": 0.91, "RPBE": 1.7}}, "from H₂S, leaving H₂": {"static": {"r²SCAN": 2.37, "r²SCAN+rVV10": 2.18, "PBEsol": 1.85, "RPBE": 2.44}, "with zero-point energies": {"r²SCAN": 2.28, "r²SCAN+rVV10": 2.09, "PBEsol": 1.77, "RPBE": 2.36}}}, "binding energy, eV": {"static": {"r²SCAN": 5.63, "r²SCAN+rVV10": 5.81, "PBEsol": 5.72, "RPBE": 5.27}, "with zero-point energies": {"r²SCAN": 5.67, "r²SCAN+rVV10": 5.85, "PBEsol": 5.76, "RPBE": 5.31}}, "agreement": "r²SCAN, r²SCAN+rVV10, PBEsol and RPBE put the static binding energy from 5.27 to 5.81 eV, a spread of 10% of r²SCAN's value.", "log₁₀ of the vacancies per host atom that would trap half of the guests": {"100 °C": {"r²SCAN": -76.9, "r²SCAN+rVV10": -79.3, "PBEsol": -78.2, "RPBE": -72.1}, "400 °C": {"r²SCAN": -43.0, "r²SCAN+rVV10": -44.3, "PBEsol": -43.7, "RPBE": -40.3}, "800 °C": {"r²SCAN": -27.2, "r²SCAN+rVV10": -28.0, "PBEsol": -27.7, "RPBE": -25.5}}, "log₁₀ of the solubility in this form, with vacancies in equilibrium": {"under S₂": {"100 °C": {"r²SCAN": -25.6, "r²SCAN+rVV10": -23.1, "PBEsol": -16.6, "RPBE": -27.2}, "400 °C": {"r²SCAN": -16.1, "r²SCAN+rVV10": -14.7, "PBEsol": -11.1, "RPBE": -17.0}, "800 °C": {"r²SCAN": -11.6, "r²SCAN+rVV10": -10.7, "PBEsol": -8.5, "RPBE": -12.2}}, "under H₂S and H₂": {"100 °C": {"r²SCAN": -33.5, "r²SCAN+rVV10": -31.0, "PBEsol": -26.6, "RPBE": -34.5}, "400 °C": {"r²SCAN": -19.4, "r²SCAN+rVV10": -18.0, "PBEsol": -15.6, "RPBE": -20.0}, "800 °C": {"r²SCAN": -12.8, "r²SCAN+rVV10": -11.9, "PBEsol": -10.4, "RPBE": -13.1}}}, "in r²SCAN": {"form": "The guest lies 0.7 Å from the nearest site, which is one of W.", "guest's nearest atoms' distances, Å": {"W": [2.45, 2.45, 2.47, 2.47, 2.58, 2.58, 3.01, 3.01]}, "guest's Bader charge, e": -1.06, "guest's Bader volume, Å³": 15.1, "quanta of the guest's vibrations, meV": [26, 33, 42], "relaxation volume, Å³": -1.7, "strain energy of the fixed cell, eV": 0.0, "atoms around the guest (x y z from it, Å)": "W -2.34 -0.52 -0.52; W 2.34 -0.52 -0.52; W -1.25 -0.50 2.07; W 1.25 2.07 -0.50; W 1.28 0.79 2.10; W -1.28 2.10 0.79; W 1.27 -1.79 2.07; W -1.27 2.07 -1.79; W -1.23 -0.50 -3.02; W 1.23 -3.02 -0.50; W -1.26 -3.08 0.78; W 1.26 0.78 -3.08"}}}, "run_times": ["a perfect crystal, relaxed in r²SCAN in VASP, 3 runs (1 to 8 atoms): 75 to 435 s each on 32 vCPUs (AMD EPYC).", "a perfect crystal, relaxed in PBEsol in VASP, 2 runs (1 to 8 atoms): 55 to 154 s each on 32 vCPUs (AMD EPYC).", "a perfect crystal, relaxed in RPBE in VASP, 2 runs (1 to 8 atoms): 168 to 237 s each on 32 vCPUs (AMD EPYC, Intel Xeon).", "a perfect crystal, relaxed in r²SCAN+rVV10 in VASP, 2 runs (1 to 8 atoms): 73 to 271 s each on 32 vCPUs (AMD EPYC).", "a reference gas, relaxed in r²SCAN in VASP, with its vibrations, 3 runs (2 to 3 atoms): 197 to 384 s each on 16 vCPUs (AMD EPYC).", "a reference gas, relaxed in PBEsol in VASP, with its vibrations, 3 runs (2 to 3 atoms): 159 to 232 s each on 16 vCPUs (AMD EPYC).", "a reference gas, relaxed in RPBE in VASP, with its vibrations, 3 runs (2 to 3 atoms): 90 to 222 s each on 16 vCPUs (AMD EPYC, Intel Xeon).", "a reference gas, relaxed in r²SCAN+rVV10 in VASP, with its vibrations, 3 runs (2 to 3 atoms): 550 to 1,131 s each on 16 vCPUs (AMD EPYC, Intel Xeon).", "single points in r²SCAN and r²SCAN+rVV10 in VASP, with Bader charges by critic2, and r²SCAN's levels on the fine mesh, 5 runs (127 to 129 atoms): 5,396 to 15,367 s each on 32 vCPUs (AMD EPYC, Intel Xeon).", "a PBEsol single point in VASP, on the coarse mesh, 5 runs (127 to 129 atoms): 1,608 to 2,377 s each on 16 vCPUs (AMD EPYC, Intel Xeon).", "a RPBE single point in VASP, on the coarse mesh, 5 runs (127 to 129 atoms): 1,936 to 2,566 s each on 16 vCPUs (AMD EPYC).", "a search for forms and paths with the learned potential PET-OMat-S 1.0, which only proposes structures (129 atoms): 571 s on 8 vCPUs (AMD EPYC).", "a search for forms and paths with the learned potential PET-MAD-S 1.6, which only proposes structures (129 atoms): 1,124 s on 8 vCPUs (AMD EPYC).", "the choice of the next runs, with any further paths from the learned potential PET-OMat-S 1.0, 4 runs: 1 to 2 s each on 4 vCPUs (AMD EPYC, Intel Xeon).", "a r²SCAN single point in VASP, to screen a proposed structure, 8 runs (127 to 129 atoms): 1,759 to 3,971 s each on 16 vCPUs (AMD EPYC, Intel Xeon).", "a r²SCAN relaxation in VASP, with the guest's force constants, 2 runs (128 to 129 atoms): 6,001 to 6,771 s each on 32 vCPUs (AMD EPYC).", "a r²SCAN search for a saddle in VASP, with the guest's force constants and a descent to its ends, 2 runs (129 atoms): 20,974 to 22,066 s each on 32 vCPUs (AMD EPYC).", "PBEsol single points in VASP, with and without spin, 3 runs (128 to 129 atoms): 3,601 to 4,597 s each on 16 vCPUs (AMD EPYC, Intel Xeon).", "a search for single sites' forms with the learned potential PET-MAD-S 1.6, which only proposes structures (127 atoms): 372 s on 4 vCPUs (AMD EPYC).", "a search for single sites' forms with the learned potential PET-OMat-S 1.0, which only proposes structures (127 atoms): 322 s on 4 vCPUs (AMD EPYC).", "a r²SCAN relaxation in VASP, 2 runs (127 atoms): 3,703 to 4,200 s each on 32 vCPUs (AMD EPYC).", "a search for the guest's forms at a vacancy with the learned potential PET-OMat-S 1.0, which only proposes structures (128 atoms): 239 s on 8 vCPUs (AMD EPYC).", "a search for the guest's forms at a vacancy with the learned potential PET-MAD-S 1.6, which only proposes structures (128 atoms): 292 s on 8 vCPUs (Intel Xeon)."]}